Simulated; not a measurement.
{"formula": "Ag3At2Cl", "space_group": "Imm2", "property": "orbital make-up of the electronic states", "method": {"name": "r²SCAN+rVV10, with Löwdin's projections of the states", "program": "our DFT code", "known_error": "In our tests on 61 crystals, our DFT code and VASP agreed within 0.05 eV on a centre and 1 point on a share nine times in ten, but another choice of orbitals often changes a share by 10 to 60% of itself, and typically moves a centre by 0.1 eV, or by 0.3 for an early metal's d and 0.7 for a metal's p."}, "notes": ["Our DFT code projects the states on free atoms' orbitals, made orthogonal by Löwdin's method, and our own script averages over energy, so counts and shares are approximate.", "A shell's centre is the mean energy of the middle 80% of its filled states, over all its element's atoms, and its marks are the means around their 10% and 90% points. Its count includes its share of the bonds, so a formally empty shell has one too.", "Energies are from the valence-band top, and states are counted down to −12 eV, or −17 for At 6p and Cl 3p. A shell may have gaps between its marks, so its centre is a mean and needn't be a level. Weight in a distant band can pull a mark far out, and the centre too.", "The shares of the highest filled and the lowest empty state are means over any states that are degenerate with them. Those within 0.3 eV can differ, since a flatter band nearby can outweigh that state.", "These states are calculated without spin–orbit coupling, which would split At 6p, and could mix or swap the make-up of the band edges.", "The remaining notes are on the crystal's structure and ground state.", "Nearly all the compounds of At from which the hull is built are copies of like elements' compounds, so a missing competing phase is likelier than usual.", "Spin–orbit coupling, left out unless a result names it, is strong in At. In our r²SCAN tests it raised four astatides' formation energies by 0.2 eV per At atom, lowered KAtF₄'s by as much, and narrowed the astatides' gaps by up to 0.9 eV.", "The ground state's two gaps alone don't show whether spin–orbit coupling has inverted the bands.", "r²SCAN+rVV10 puts Cu's and Ag's filled d levels too high, so such a compound's gap is typically 0.6 to 1.1 eV too narrow, and can close.", "With spin–orbit coupling a gap in r²SCAN+rVV10 is usually too narrow, unless the bands are inverted, so it needn't be nearer the real one than the gap without."], "caution": "Some of these results are doubtful; see the notes after them.", "structure": {"cell": {"a": 5.366, "b": 14.217, "c": 4.517}, "sites": [["Ag", "2a", 0, 0, 0], ["Ag", "4d", 0, 0.3461, 0.2665], ["At", "4d", 0, 0.1523, 0.4921], ["Cl", "2b", 0, 0.5, 0.5784]], "relaxed_in": "r²SCAN+rVV10", "starting_structure": "a guess, made by putting other elements into another crystal's structure, with its cell estimated from like compounds, by learned potentials and a fit to DFT's volumes"}, "values": {"filled_shells": {"Ag 4d": {"electrons_per_atom": 9.9, "centre_eV": -3.23, "lower_mark_eV": -4.3, "upper_mark_eV": -1.8}, "At 6p": {"electrons_per_atom": 5.4, "centre_eV": -2.5, "lower_mark_eV": -4.5, "upper_mark_eV": -0.6}, "Cl 3p": {"electrons_per_atom": 5.6, "centre_eV": -3.68, "lower_mark_eV": -5.1, "upper_mark_eV": -1.2}}, "shares_within_0.3_eV_of_the_valence_band_top_percent": {"At 6p": 71, "Ag 4d": 25, "Cl 3p": 2, "the rest": 2}, "shares_within_0.3_eV_of_the_conduction_band_bottom_percent": {"At 6p": 7, "Cl 3p": 3, "Ag 4d": 1, "the rest": 89}, "shares_of_the_highest_filled_state_percent": {"At 6p": 75, "Ag 4d": 24, "Cl 3p": 1}, "shares_of_the_lowest_empty_state_percent": {"Cl 3p": 2, "At 6p": 1, "Ag 4d": 1, "the rest": 96}}, "ground_state": {"method": "r²SCAN+rVV10", "program": "our DFT code", "energy_above_hull_meV_per_atom": 54, "magnetic_order": "none"}, "notes_on_the_results": {"notes": ["The rest of the states lies in shells that aren't named, such as most elements' outer s, or in no orbital, as between the atoms. At the conduction-band bottom it is so large that the named shells are a poor description. Most metals' empty p shells aren't projected on, so their neighbours' counts and shares take in part of that weight.", "The remaining notes are on the crystal's structure and ground state.", "The crystal's relaxation moved far from the starting structure."]}, "run_times": {"this_property": ["Our DFT code, r²SCAN+rVV10 single point with density of states (6 atoms, 7×7×7 k-mesh, 13×13×13 k-mesh for the density of states): 72 s on 16 vCPUs (Intel Xeon)."]}}